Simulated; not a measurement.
{"formula": "SiSb", "space_group": "C2/m", "property": "Bader charges", "method": {"name": "r²SCAN+rVV10, with Bader's analysis of the density", "program": "our DFT code", "known_error": "In our tests on over 100 crystals, our DFT code's and VASP's mean charges of an element differed by 0.01 e in the median, and by about 0.3 e at most, in perchlorates, where our DFT code's match a calculation with all the electrons."}, "notes": ["Sites are numbered by element in the order of the structure's list, and are given only where an element's atoms differ by 0.05 e or more.", "A Bader charge is not an oxidation state: in a salt it's usually smaller, and in an alloy it also counts how the atoms share the space.", "Our own script averages the atoms' charges, and gives any maximum of the density on a bond between two like atoms of a non-metal or metalloid to those atoms.", "The values leave out spin–orbit coupling.", "The remaining notes are on the crystal's structure and ground state.", "Without spin–orbit coupling, a narrow gap in r²SCAN+rVV10 of a compound of Sb, Te, Hg or Tl can be too wide as well as too narrow."], "structure": {"cell": {"a": 16.973, "b": 4.007, "c": 10.246, "beta": 105.28}, "sites": [["Si", "4i", 0.0622, 0, 0.0832], ["Si", "4i", 0.2675, 0, 0.7067], ["Si", "4i", 0.3685, 0, 0.5909], ["Sb", "4i", 0.0334, 0, 0.3224], ["Sb", "4i", 0.3335, 0, 0.3285], ["Sb", "4i", 0.3489, 0, 0.9593]], "relaxed_in": "r²SCAN+rVV10", "starting_structure": "a guess, made by putting other elements into a known structure and scaling its cell"}, "values": {"mean_charges_e": {"Si": 0.06, "Sb": -0.06}, "charges_of_unlike_sites_e": {"Sb1": -0.08, "Sb2": -0.03, "Sb3": -0.07}, "mean_basin_volumes_Å3": {"Si": 20.9, "Sb": 35.1}}, "ground_state": {"method": "r²SCAN+rVV10", "program": "our DFT code", "energy_above_hull_meV_per_atom": 105, "magnetic_order": "none"}, "run_times": {"this_property": ["Our DFT code, r²SCAN+rVV10 single point with Bader charges (12 atoms, 120 k-points): 14 s on 16 vCPUs (AMD EPYC)."]}}